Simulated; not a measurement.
{"formula": "CuIrSiS4", "space_group": "Imma", "property": "elastic stiffness", "method": {"name": "r²SCAN, from the stresses under strains of about 1% with the atoms relaxed, at 0 K", "program": "dft", "known_error": "In our tests of r²SCAN on semiconductors and insulators without moments, the bulk modulus was typically 6% from the measured one (167 crystals), and the shear modulus 4%, mostly too high (57)."}, "notes": ["The constants are the independent ones, in Voigt's notation, with x along a and y in the plane of a and b.", "The first three moduli are a polycrystal's, as Hill's means of Reuss's and Voigt's bounds, and they give the sound speeds and the Debye temperature. The hydrostatic bulk modulus is a single crystal's, in the limit of zero pressure. The minimum conductivity is Cahill's estimate of what vibrations alone would carry in the same solid fully disordered, at high temperature, and isn't the crystal's.", "An elastically stable crystal can still have unstable vibrations.", "The values leave out spin–orbit coupling.", "The remaining notes are on the crystal's structure and ground state.", "r²SCAN puts Cu's and Ag's filled d levels too high, so such a compound's gap is typically 0.6 to 1.1 eV too narrow, and can close."], "structure": {"cell": {"a": 6.84, "b": 7.052, "c": 9.648}, "sites": [["Cu", "4e", 0, 0.25, 0.6207], ["Si", "4c", 0.25, 0.25, 0.25], ["Ir", "4a", 0, 0, 0], ["S", "8h", 0, -0.02, 0.7559], ["S", "8i", 0.2284, 0.25, 0.0139]], "relaxed_in": "r²SCAN", "starting_structure": "a guess, made by putting other elements into a known structure and scaling its cell"}, "values": {"bulk_modulus_GPa": 118, "shear_modulus_GPa": 68.1, "young_modulus_GPa": 171, "poisson_ratio": 0.26, "elastically_stable": true, "elastic_constants_GPa": {"C11": 205, "C12": 61.8, "C13": 77.5, "C22": 216, "C23": 87.6, "C33": 189, "C44": 84.0, "C55": 82.0, "C66": 53.4}, "density_g_per_cm3": 5.88, "hydrostatic_bulk_modulus_GPa": 118, "bulk_modulus_bounds_GPa": [118, 118], "shear_modulus_bounds_GPa": [66.7, 69.5], "universal_anisotropy_index": 0.21, "bulk_over_shear_modulus": 1.74, "young_moduli_along_x_y_z_GPa": [170, 172, 139], "linear_compressibilities_along_x_y_z_per_TPa": [3.01, 2.61, 2.84], "longitudinal_sound_speed_km_per_s": 5.96, "transverse_sound_speed_km_per_s": 3.4, "mean_sound_speed_km_per_s": 3.78, "debye_temperature_K": 441, "minimum_lattice_thermal_conductivity_W_per_m_K": 1.1}, "ground_state": {"method": "r²SCAN", "program": "dft", "energy_above_hull_meV_per_atom": 0, "magnetic_order": "none"}, "run_times": {"this_property": ["r²SCAN relaxation in a fixed cell for the elastic constants, 7 runs (14 atoms, 72 k-points): from 8 s (3 steps) to 12 s (5 steps) on 16 vCPUs (AMD EPYC), summing to 74 s."]}}